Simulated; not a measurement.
{"formula": "Mg3Ag2Al", "space_group": "Fd-3m", "property": "plasma frequency and Fermi velocity", "method": {"name": "r²SCAN", "program": "The DFT code and BoltzTraP2 26.3.1", "known_error": "In our tests on 28 metals, its plasma frequencies missed the measured ones by 13% in the median and were mostly too high, most of all in the magnets Fe and FeSn, at 1.7 and 2.6 times the measured."}, "notes": ["BoltzTraP2 interpolated the bands from 286 irreducible k-points. The sums over the Fermi surface are at 300 K, without spin–orbit coupling. The plasma frequency is Drude's, unscreened. All electrons are taken to have one mean free path λ, which isn't calculated. Correlations that make electrons heavier are left out."], "caution": "The crystal's structure or ground state is in some doubt; see the notes after the results.", "structure": {"origin_choice": 2, "cell": {"a": 12.212}, "sites": [["Mg", "48f", 0.4279, 0.125, 0.125], ["Ag", "32e", 0.2134, 0.2134, 0.2134], ["Al", "16c", 0, 0, 0]], "relaxed_in": "r²SCAN", "starting_structure": "a guess, made by putting other elements into another crystal's structure, and relaxing or resizing it with learned potentials"}, "values": {"plasma_frequency_eV": 3.2, "rms_fermi_velocity_1e5_m_per_s": 5.75, "resistivity_times_mean_free_path_1e-16_ohm_m2": 31.2}, "ground_state": {"method": "r²SCAN", "program": "dft", "energy_above_hull_meV_per_atom": 0, "magnetic_order": "none"}, "notes_on_the_results": {"notes": ["On their own k-mesh, these sums have 0.23 states per eV and atom at the Fermi level.", "The remaining notes are on the crystal's structure and ground state.", "Learned potentials relaxed some other structures of this formula and put them higher, and DFT didn't calculate them, so one may still be lower."]}, "run_times": {"this_property": ["r²SCAN single point with band energies, 9 runs (24 atoms, 5×5×5 k-mesh): from 6 s (bands at 16 k-points) to 42 s (bands at 320 k-points) on 16 vCPUs, summing to 3.6 min.", "BoltzTraP2, band interpolation and Boltzmann transport, 5 runs (24 atoms, 8 bands): from 5 s (29 irreducible k-points) to 8 s (286 irreducible k-points) on 4 vCPUs (AMD EPYC), summing to 30 s.", "Together these used 60 vCPU-minutes."]}}